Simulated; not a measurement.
{"film": "amorphous In–La oxide (In:La = 5:1)", "defect": "an oxygen vacancy", "series": "Oxygen vacancies in amorphous In–La oxide (In:La = 5:1), from site to site", "method": "Plane-wave PAW DFT in our DFT code, at the one k-point (¼, ¼, ¼) and at the film's own fixed lattice. r²SCAN found the structures, with the middle of a smooth cutoff at 330 eV in the searches and then at 540 eV. HSE06, DD-PBE0 and HISS are single points at those structures, at 510 eV. DD-PBE0 has 1/ε∞ = 0.245 of exact exchange, by the film's calculated ε∞, and HISS is a double range-separated hybrid. An even number of electrons was relaxed without spin, and then tested for a lower magnetic state in r²SCAN, but in the hybrids only at saddles with a narrow gap. \"HSE06, relaxed\" is no single point, but has each structure converged again in HSE06. At each charge DFT relaxed starting structures about the site, and for a full shell that stayed there a learned potential proposed more. The lowest form at the site was taken, which needn't be the lowest in the cell. Where hops were searched, it then settled, step by step, into any lower minimum that it reaches with its electrons kept, either over less than 0.2 eV or, if that minimum is no hop away, by a way no higher than its lowest hop. Values are for the settled form unless they say otherwise. A vacancy lies at that O site of the perfect film which is left over when all O are matched to those by the least movement, so it can move while trapped electrons stay on some of the same metals. An ionised one often settles at another site, and its main level then includes that move. Annealing, which wasn't done, would let an ionised one find lower sites and the glass close up further about it, and so raise its levels. Where no other start held two electrons, some moved metals or an O by 1 to 3 Å to make room for them, and how fast such a form arises is unknown. A hop moves an O or H by over 1.5 Å to another site, or changes what an H is bonded to. It keeps any trapped electrons at every minimum and saddle on its way, and in r²SCAN has a barrier back of at least 0.15 eV. Its barrier is r²SCAN's highest saddle over the start, with no zero-point energy or correction for images. Where it has several, those within 0.1 eV of that one were tested too, and some lower ones, as where its prefactor is large. Its rate adds the waiting time over any of them that lengthens the wait by a quarter or more in some method. An untested one may still be the slowest. A rate is along that one way, and counts no time in any minimum but the start. A hop's end may fall further. A single hop may be undone, so these aren't the activation energies of diffusion. Climbing-image nudged elastic bands (NEBs) ran towards the likeliest neighbouring minima. A saddle was sought at each hump, and any that converged was relaxed down both sides, until saddles, or NEBs with no hump, joined the two ends, or a few rounds had run. The lowest hops found are given, with each sort of end in turn. Rates are from harmonic transition-state theory with quantum modes and no thermal expansion, times Skodje and Truhlar's tunnelling factor for a parabolic barrier. A prefactor is one saddle's rate divided by exp(−barrier/kT), so it includes the zero-point energy, which the barrier leaves out. Every method's rate has r²SCAN's prefactor, in which any other mode within 15 cm⁻¹ of zero counts as 15. The modes are the whole cell's, at the lower cutoff. Structures and charges are r²SCAN's. A metal counts as bonded to O and to H within 2.65 and 2.45 Å for In and 3.2 and 2.9 Å for La. A bond to O is broken or made if it passes that by 0.15 Å on both sides. Coordinates are in Å from the O, the vacant site, the H or the middle of two H.", "film's_making": "The film is modelled by 6 cubic and periodic cells of 150 atoms, with no surface and no hydrogen of their own. They're fully oxidised (In at +3, La at +3), so no cation dopes them, and they have no carriers. A learned potential cooled each from a melt, at 30 K/ps from 1,900 to 700 K, at no pressure. Its cations began mixed at random, and cells so small can't show whether they would separate. r²SCAN relaxed the cells to zero pressure, though a cube keeps a shear stress, mostly of 1 to 2 GPa, and aged them: it put a vacancy (neutral, and +2) or a proton at each O, or a hydride beside each metal atom, relaxed, undid that and relaxed again, and kept forms that were over 0.04 eV lower with no O–O or metal–metal bond. A wider search can still find lower ones. A sputtered or ALD film isn't made so, and its structure may differ.", "known_errors": "A random sample of defects was repeated, across some tens of amorphous oxides of In or Sn with various other cations. At the same structures, 55 r²SCAN barriers differed in VASP by 0.04 eV (root mean square; 5% of their mean). Against the RPA at the same structures, 227 barriers differed by 14% of their mean in r²SCAN, 8% in HSE06, 7% in DD-PBE0 and 18% in HISS (root mean squares). On average r²SCAN's were 7% lower, and HISS's 7% higher. The following tests are of the same methods in amorphous In–Ga–Zn oxides, and not in this film. At 34 sites r²SCAN's search was repeated with twice the effort and another seed. Of their 50 lowest barriers, 37 stayed within 0.05 eV. The rest moved by a median of 24%, and three several-fold, mostly as the defect began in another form. At the full cutoff and with opposite finite differences, 12 hops' r²SCAN prefactors moved by 0.08 of a decade (root mean square; 20%), but the harmonic approximation itself wasn't tested. Converged again in cells eight times as large, in r²SCAN at the lower cutoff, 61 barriers moved by 0.10 eV (root mean square; 12% of their mean), and most where the defect rearranges the film widely. Nine more had saddles whose filled level lay over r²SCAN's conduction edge or within 0.3 eV of it, and at least four of those ionised. Even with their electrons kept at the defect, the nine fell by 25% on average (17% in HSE06 at those structures), and two by over 75%. ", "lab_check": "Nothing that this method gives for defects in this film has been checked against measurements. Against six measured amorphous oxides with Sn or Mg, HSE06's gaps were on average 31% too narrow, and HISS's and DD-PBE0's 12 and 15% off (root mean squares). What follows is of the same method in oxides of In, Ga and Zn alone. We found no measured barrier or rate that is known to be this defect's, so these values are unchecked. Models of films' anneals and transistors' drift that were built on like calculations have missed their tests against measurements.", "cell": {"atoms": "In50 La10 O90", "side_Å": 12.8, "film's_density_g/cm³": 6.82}, "site": "cell 1, site 89 (In4), an O that was chosen at random, apart from its cell's others", "charges": [{"charge": "+2", "start": {"vacant_O_site_in_the_perfect_film,_which_isn't_the_chosen_one": {"its_metals_(and_how_many_O_each_has)": "In at 2.09 Å (6 O), In at 2.10 Å (5 O), In at 2.26 Å (6 O), La at 2.64 Å (8 O)", "Bader_charge_e": -1.3, "electron's_potential_energy_over_the_mean_at_O_eV": 0.13}}, "search": "20 relaxations at neighbouring places, 24 NEBs and 30 saddles", "hops": [{"hop": "the vacancy moves", "saddles_on_the_way": 2, "film's_change": {"furthest_move": "O by 2.54 Å", "move_over_0.5_Å": "4 O and 1 La", "bonds_broken": "1 In–O and 2 La–O", "bonds_made": "2 In–O and 3 La–O"}, "saddle": {"its_unstable_mode_moves_most": "O", "moving_O's_metals": "In at 2.01 Å (6 O), In at 2.05 Å (5 O), La at 2.43 Å (8 O), La at 2.78 Å (7 O)", "atoms_within_3.5_Å_of_the_moving_O_xyz": "O 0.00 0.00 0.00; In 1.23 -1.58 -0.22; In -0.34 1.90 0.69; La -1.61 -0.49 -1.75; O -2.25 1.06 0.09; O -0.68 -2.67 -0.16; La -1.79 -1.45 1.55; O 1.82 -1.03 2.02; O 0.70 -1.43 -2.57; O 3.00 -0.72 -0.96; O 1.52 2.88 0.54; O 0.04 1.94 2.79; O 1.11 2.04 -2.59", "imaginary_wavenumber_cm⁻¹": 51}, "end": {"metals_about_the_emptied_site": "In2La2"}, "end_over_the_start_eV": {"r²SCAN": -0.47, "HSE06": -0.57, "DD-PBE0": -0.57, "HISS": -0.65, "HSE06, relaxed": -0.59}, "barrier_eV": {"r²SCAN": 0.35, "HSE06": 0.29, "DD-PBE0": 0.29, "HISS": 0.23, "HSE06, relaxed": 0.26}, "barrier's_range_across_methods": {"eV": 0.12, "percent_of_their_mean": 42}, "zero-point_change_eV": 0.0, "other_saddles_that_slow_it": [{"over_r²SCAN's_highest_eV": {"r²SCAN": -0.16, "HSE06": -0.06, "DD-PBE0": -0.07, "HISS": 0.0}, "imaginary_wavenumber_cm⁻¹": 49, "zero-point_change_eV": -0.01, "prefactor_THz": {"100 °C": 13.0, "250 °C": 13.0, "400 °C": 13.0}}], "rates": {"100 °C": {"prefactor_THz": 15.0, "log10_of_the_rate_per_second": {"r²SCAN": 8.4, "HSE06": 9.1, "DD-PBE0": 9.2, "HISS": 9.7, "HSE06, relaxed": 9.6}, "range_in_decades": 1.3}, "250 °C": {"prefactor_THz": 17.0, "log10_of_the_rate_per_second": {"r²SCAN": 9.8, "HSE06": 10.3, "DD-PBE0": 10.3, "HISS": 10.6, "HSE06, relaxed": 10.6}, "range_in_decades": 0.8}, "400 °C": {"prefactor_THz": 17.0, "log10_of_the_rate_per_second": {"r²SCAN": 10.6, "HSE06": 10.9, "DD-PBE0": 10.9, "HISS": 11.1, "HSE06, relaxed": 11.1}, "range_in_decades": 0.6}}, "notes": ["Its rates count the other saddle given too, while the barrier and the prefactor beside them are those of r²SCAN's highest alone. A height over it is from single points at both saddles, as the search left them, with spin tested only at a narrow gap. Relaxed HSE06 takes HSE06's."]}, {"hop": "the vacancy moves", "saddles_on_the_way": 2, "film's_change": {"furthest_move": "O by 1.88 Å", "move_over_0.5_Å": "3 O", "bonds_broken": "2 In–O and 2 La–O", "bonds_made": "3 In–O and 1 La–O"}, "saddle": {"its_unstable_mode_moves_most": "O", "moving_O's_metals": "In at 2.04 Å (5 O), In at 2.06 Å (6 O), In at 2.12 Å (6 O)", "atoms_within_3.5_Å_of_the_moving_O_xyz": "O 0.00 0.00 0.00; In -1.76 -0.07 1.03; In 0.72 0.08 -1.93; In 1.25 -0.86 1.48; O -0.65 -1.69 2.27; O 0.54 0.98 2.68; O 1.93 1.81 -1.27; In -0.08 2.51 1.58; O -2.49 1.70 0.07; O 1.31 -2.76 0.52; O -0.69 1.56 -2.71; O -0.08 -1.76 -2.77; O 3.13 -0.02 1.21", "imaginary_wavenumber_cm⁻¹": 74}, "end": {"metals_about_the_emptied_site": "In2La2"}, "end_over_the_start_eV": {"r²SCAN": 0.06, "HSE06": 0.07, "DD-PBE0": 0.07, "HISS": 0.04, "HSE06, relaxed": 0.05}, "barrier_eV": {"r²SCAN": 0.42, "HSE06": 0.44, "DD-PBE0": 0.44, "HISS": 0.44, "HSE06, relaxed": 0.45}, "barrier's_range_across_methods": {"eV": 0.03, "percent_of_their_mean": 6}, "zero-point_change_eV": 0.0, "rates": {"100 °C": {"prefactor_THz": 1.9, "log10_of_the_rate_per_second": {"r²SCAN": 6.6, "HSE06": 6.3, "DD-PBE0": 6.3, "HISS": 6.3, "HSE06, relaxed": 6.2}, "range_in_decades": 0.4}, "250 °C": {"prefactor_THz": 1.9, "log10_of_the_rate_per_second": {"r²SCAN": 8.2, "HSE06": 8.0, "DD-PBE0": 8.0, "HISS": 8.1, "HSE06, relaxed": 8.0}, "range_in_decades": 0.3}, "400 °C": {"prefactor_THz": 1.9, "log10_of_the_rate_per_second": {"r²SCAN": 9.1, "HSE06": 9.0, "DD-PBE0": 9.0, "HISS": 9.0, "HSE06, relaxed": 8.9}, "range_in_decades": 0.2}}}, {"hop": "the vacancy moves", "saddles_on_the_way": 3, "at_the_highest": "a rearrangement on the way", "film's_change": {"furthest_move": "O by 1.85 Å", "move_over_0.5_Å": "4 O and 1 In", "bonds_broken": "4 In–O and 1 La–O", "bonds_made": "2 In–O and 1 La–O"}, "saddle": {"its_unstable_mode_moves_most": "In", "moving_O's_metals": "In at 2.05 Å (6 O), La at 2.29 Å (7 O), La at 2.60 Å (8 O)", "atoms_within_3.5_Å_of_the_moving_O_xyz": "O 0.00 0.00 0.00; In 1.51 -1.08 0.86; La -1.29 0.04 -1.88; La -2.00 -0.74 1.49; O 1.03 0.32 -2.55; In 1.54 1.94 -1.25; O -2.56 1.18 0.25; O 0.00 -1.27 2.63; O -0.68 -2.31 -2.10; O -0.53 1.90 2.52; O 1.79 2.70 0.61; O 2.58 -1.87 -0.84", "imaginary_wavenumber_cm⁻¹": 94}, "end": {"metals_about_the_emptied_site": "In3La"}, "end_over_the_start_eV": {"r²SCAN": 0.41, "HSE06": 0.3, "DD-PBE0": 0.31, "HISS": 0.29, "HSE06, relaxed": 0.27}, "barrier_eV": {"r²SCAN": 0.68, "HSE06": 0.64, "DD-PBE0": 0.65, "HISS": 0.66, "HSE06, relaxed": 0.62}, "barrier's_range_across_methods": {"eV": 0.06, "percent_of_their_mean": 8}, "zero-point_change_eV": 0.01, "other_saddles_that_slow_it": [{"over_r²SCAN's_highest_eV": {"r²SCAN": -0.02, "HSE06": -0.03, "DD-PBE0": -0.03, "HISS": -0.06}, "imaginary_wavenumber_cm⁻¹": 128, "zero-point_change_eV": 0.01, "prefactor_THz": {"100 °C": 1.6, "250 °C": 1.8, "400 °C": 1.9}}], "rates": {"100 °C": {"prefactor_THz": 2.6, "log10_of_the_rate_per_second": {"r²SCAN": 3.0, "HSE06": 3.5, "DD-PBE0": 3.5, "HISS": 3.4, "HSE06, relaxed": 3.8}, "range_in_decades": 0.8}, "250 °C": {"prefactor_THz": 2.9, "log10_of_the_rate_per_second": {"r²SCAN": 5.6, "HSE06": 6.0, "DD-PBE0": 6.0, "HISS": 5.9, "HSE06, relaxed": 6.2}, "range_in_decades": 0.6}, "400 °C": {"prefactor_THz": 3.0, "log10_of_the_rate_per_second": {"r²SCAN": 7.1, "HSE06": 7.4, "DD-PBE0": 7.3, "HISS": 7.3, "HSE06, relaxed": 7.5}, "range_in_decades": 0.5}}, "notes": ["Its rates count the other saddle given too, while the barrier and the prefactor beside them are those of r²SCAN's highest alone. A height over it is from single points at both saddles, as the search left them, with spin tested only at a narrow gap. Relaxed HSE06 takes HSE06's."]}]}, {"charge": "0", "start": {"vacant_O_site_in_the_perfect_film": {"its_metals_(and_how_many_O_each_has)": "In at 2.05 Å (5 O), In at 2.11 Å (6 O), In at 2.13 Å (5 O), In at 2.27 Å (6 O)", "Bader_charge_e": -1.31, "electron's_potential_energy_over_the_mean_at_O_eV": -0.1}, "trapped_electrons": {"of_the_highest_filled_level": "In with 4 O has 25% (and gains 0.76 e), In with 4 O has 10% (and gains 0.32 e)", "closest_of_those_metals": "In–In at 2.82 Å, against 3.32 in the perfect film"}}, "search": "12 relaxations at neighbouring places, 14 NEBs and 14 saddles", "ionising": "It can give electrons to the conduction band. In r²SCAN the lowest such way found has its top 0.54 eV over the start. That is only an upper bound, and has no rate, since the band lies well over its true edge at this k-point.", "hops": "None with a converged saddle and its electrons trapped all the way was found within about 3.5 eV, which doesn't show that there is none.", "notes": ["The search went on past any minimum in which its electrons stayed on the same two metals, or in the same lone pair of a Sn, Sb or Ge, and counted that as its own site."]}], "note_on_the_runs": "A run of rough relaxations has up to four, with the time of all and the steps of the longest.", "run_times": ["rough r²SCAN relaxations of a search, in our DFT code, 10 runs (149 atoms): 113 to 851 s each on 4 vCPUs (AMD EPYC, AMD EPYC 9755, Intel Xeon).", "rough r²SCAN bands, with their saddles and descents, in our DFT code, 38 runs (149 atoms): 212 to 2,182 s each on 4 vCPUs (AMD EPYC, AMD EPYC 9755, Intel Xeon).", "r²SCAN saddle search and single point, in our DFT code, 4 runs (149 atoms): 224 to 488 s each on 8 vCPUs (AMD EPYC, AMD EPYC 9755).", "single points in HSE06, DD-PBE0, HISS, with the search for lower states, in our DFT code, 6 runs (149 atoms): 36 to 58 s each on one H100.", "HSE06 saddle search and single point, in our DFT code, 3 runs (149 atoms): 30 to 44 s each on one H100.", "r²SCAN relaxation and single point, in our DFT code, 3 runs (149 atoms): 209 to 210 s each on 8 vCPUs (AMD EPYC 9755).", "HSE06 relaxation and single point, in our DFT code, 3 runs (149 atoms): 22 to 27 s each on one H100.", "the whole cell's rough r²SCAN force constants, by finite differences, in our DFT code, 6 runs (149 atoms): 138 to 176 s each on one H100.", "single points in r²SCAN, HSE06, DD-PBE0, HISS, with the search for lower states, in our DFT code, 4 runs (149 atoms): 40 to 43 s each on one H100."]}